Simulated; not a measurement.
{"material": "amorphous Si₅₅Ta₃₉Y₆ oxide", "family": "silicate, aluminate and oxynitride glasses", "design": {"Al": 0, "Mg": 0, "Sr": 0, "La": 0, "Y": 6, "Sc": 0, "Ta": 39, "Ti": 0, "nitrogen": 0}, "nominal_atomic_percent": {"Si": 17.38, "Ta": 12.32, "Y": 1.9, "O": 68.4}, "method": "One small cell of this glass, which a learned potential quenched from the melt. r²SCAN in the DFT code relaxed the atoms without spin, in a cell whose volume the potential had set, and HSE06 was run on the result. A gap lies between a cell's highest filled and lowest empty levels at Γ, so tail and defect states count. The formation energy is from the elements' crystals and O₂ and N₂ molecules, with no correction. The quench is many orders of magnitude faster than any real melt's, and the glass has no hydrogen or pores, so a deposited film may be denser or lighter. This composition may crystallise or unmix when it is really melted.", "check_against_measurements": "None of these values has been checked against measurements.", "atoms_in_the_cell": {"O": 56, "Si": 14, "Ta": 10, "Y": 2}, "shows_crystalline_order": false, "formation_energy_ev_per_atom": -2.967, "r2scan_gap_ev": 3.919, "hse06_gap_ev": 5.073, "relaxation": {"converged": true, "steps": 8, "energy_change_ev": -0.252, "largest_force_left_ev_per_angstrom": 0.05}, "structure_from_the_learned_potential": {"cubic_cell_side_angstrom": 10.845, "positions_angstrom": {"O": [[1.523, 8.048, 5.156], [1.673, 7.927, 8.296], [10.306, 9.698, 4.54], [10.304, 7.877, 9.813], [8.963, 1.771, 8.353], [6.273, 3.052, 1.124], [3.935, 7.548, 6.306], [2.048, 5.289, 9.951], [3.751, 9.629, 7.809], [7.986, 9.518, 0.958], [6.645, 2.036, 6.94], [4.526, 9.843, 5.174], [9.32, 4.176, 5.15], [0.6, 2.815, 4.189], [4.04, 6.37, 1.058], [8.782, 8.692, 7.645], [6.165, 8.735, 6.918], [4.053, 5.372, 8.113], [1.745, 3.665, 1.979], [5.783, 5.432, 10.028], [7.469, 6.388, 7.857], [6.807, 4.674, 5.961], [9.648, 7.061, 2.007], [3.572, 3.639, 0.054], [4.871, 1.768, 4.426], [8.272, 1.358, 0.724], [8.093, 6.936, 10.62], [0.299, 9.588, 6.969], [2.199, 9.917, 10.009], [4.242, 3.78, 6.007], [8.457, 6.664, 4.862], [0.542, 1.377, 1.904], [1.761, 10.77, 5.112], [8.197, 3.972, 10.566], [10.741, 2.932, 6.832], [8.799, 4.36, 8.071], [7.945, 10.202, 5.612], [6.683, 2.031, 9.575], [1.828, 1.639, 10.458], [9.433, 1.422, 5.139], [4.306, 4.076, 2.632], [6.851, 3.122, 3.818], [8.593, 0.084, 3.1], [3.444, 6.637, 3.958], [3.818, 7.774, 9.662], [2.514, 10.165, 1.978], [2.46, 3.389, 7.882], [2.303, 5.555, 6.098], [10.703, 9.721, 0.793], [7.239, 10.676, 8.176], [0.01, 3.385, 9.41], [6.481, 6.073, 2.781], [10.231, 6.435, 7.072], [6.28, 0.432, 2.135], [9.921, 3.731, 2.277], [3.779, 1.797, 2.023]], "Si": [[7.847, 0.1, 1.69], [3.249, 3.288, 1.6], [7.551, 9.536, 7.054], [3.225, 4.551, 7.004], [2.827, 8.881, 8.942], [2.736, 6.982, 5.412], [7.423, 2.598, 0.067], [0.391, 2.871, 2.541], [7.384, 1.411, 8.259], [10.246, 2.827, 5.284], [9.091, 10.766, 4.612], [4.61, 9.019, 6.532], [9.847, 3.122, 8.177], [0.819, 9.541, 5.435]], "Ta": [[3.869, 5.934, 9.947], [5.663, 2.137, 2.663], [10.587, 8.028, 7.969], [7.576, 5.543, 9.549], [5.938, 3.09, 5.574], [9.399, 8.227, 0.646], [1.386, 10.839, 0.721], [1.893, 3.36, 9.671], [4.675, 5.951, 2.705], [8.507, 5.658, 6.358]], "Y": [[8.663, 5.359, 3.047], [3.357, 0.117, 3.84]]}}, "structure_relaxed_by_dft": {"cubic_cell_side_angstrom": 10.845, "positions_angstrom": {"O": [[1.544, 8.083, 5.234], [1.668, 7.91, 8.272], [10.326, 9.723, 4.562], [10.287, 7.916, 9.797], [9.006, 1.752, 8.331], [6.263, 2.998, 1.107], [3.953, 7.499, 6.371], [2.072, 5.296, 9.912], [3.753, 9.604, 7.827], [7.952, 9.514, 0.966], [6.698, 2.027, 6.911], [4.48, 9.758, 5.175], [9.336, 4.228, 5.097], [0.592, 2.829, 4.136], [4.05, 6.388, 1.068], [8.784, 8.673, 7.591], [6.172, 8.749, 6.916], [4.068, 5.357, 8.128], [1.697, 3.632, 1.856], [5.807, 5.387, 10.007], [7.485, 6.371, 7.853], [6.841, 4.648, 6.007], [9.619, 7.1, 1.99], [3.595, 3.697, 0.047], [4.913, 1.725, 4.449], [8.259, 1.338, 0.727], [8.116, 6.875, 10.614], [0.285, 9.625, 7.0], [2.156, 9.856, 10.031], [4.235, 3.797, 5.988], [8.41, 6.679, 4.87], [0.475, 1.379, 1.85], [1.764, 10.805, 5.148], [8.214, 3.943, 10.579], [10.745, 2.971, 6.795], [8.809, 4.343, 8.08], [7.945, 10.251, 5.612], [6.705, 2.04, 9.542], [1.926, 1.656, 10.481], [9.43, 1.466, 5.115], [4.252, 4.072, 2.637], [6.789, 3.215, 3.8], [8.648, 0.084, 3.087], [3.432, 6.66, 3.996], [3.797, 7.737, 9.665], [2.481, 10.225, 1.982], [2.489, 3.371, 7.893], [2.289, 5.558, 6.124], [10.699, 9.668, 0.851], [7.26, 10.675, 8.177], [0.041, 3.349, 9.384], [6.419, 6.021, 2.833], [10.251, 6.439, 7.05], [6.304, 0.458, 2.21], [9.887, 3.766, 2.267], [3.773, 1.801, 2.024]], "Si": [[7.847, 0.098, 1.711], [3.23, 3.268, 1.561], [7.562, 9.548, 7.037], [3.233, 4.563, 7.008], [2.81, 8.858, 8.936], [2.736, 6.998, 5.459], [7.425, 2.58, 0.058], [0.342, 2.872, 2.491], [7.424, 1.406, 8.242], [10.251, 2.862, 5.246], [9.112, 10.789, 4.623], [4.609, 8.979, 6.555], [9.864, 3.112, 8.151], [0.823, 9.578, 5.477]], "Ta": [[3.887, 5.911, 9.955], [5.634, 2.144, 2.68], [10.597, 8.038, 7.951], [7.589, 5.501, 9.535], [5.95, 3.11, 5.594], [9.378, 8.252, 0.619], [1.363, 10.831, 0.717], [1.896, 3.355, 9.672], [4.628, 5.941, 2.725], [8.538, 5.689, 6.367]], "Y": [[8.635, 5.375, 3.07], [3.365, 0.118, 3.897]]}}, "run_times": ["a learned potential's quench at 7 K/ps in LAMMPS, 4 melts to a run, 4 runs (399 to 402 atoms): 2,657 to 4,252 s each on 4 vCPUs (AMD EPYC, Intel Xeon).", "a learned potential's quench of 6 small cells in LAMMPS (82 atoms): 217 s on 4 vCPUs (AMD EPYC).", "r²SCAN relaxation, 6 runs (76 to 83 atoms): 39 to 100 s each on 16 vCPUs (AMD EPYC, Intel Xeon).", "r²SCAN single point, 6 runs (76 to 83 atoms): 6 to 15 s each on 16 vCPUs (AMD EPYC, Intel Xeon).", "HSE06 single point, 6 runs (76 to 83 atoms): 12 to 42 s each on 16 vCPUs (AMD EPYC)."]}